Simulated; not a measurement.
{"material": "amorphous Si₆₄Mg₂₆Sc₁₀ oxynitride with 14% N", "family": "silicate, aluminate and oxynitride glasses", "design": {"Al": 0, "Mg": 26, "Sr": 0, "La": 0, "Y": 0, "Sc": 10, "Ta": 0, "Ti": 0, "nitrogen": 14}, "nominal_atomic_percent": {"Si": 24.81, "Mg": 10.08, "Sc": 3.88, "O": 52.66, "N": 8.57}, "method": "One small cell of this glass, which a learned potential quenched from the melt. r²SCAN in the DFT code relaxed the atoms without spin, in a cell whose volume the potential had set, and HSE06 was run on the result. A gap lies between a cell's highest filled and lowest empty levels at Γ, so tail and defect states count. The formation energy is from the elements' crystals and O₂ and N₂ molecules, with no correction. The quench is many orders of magnitude faster than any real melt's, and the glass has no hydrogen or pores, so a deposited film may be denser or lighter. This composition may crystallise, unmix or lose nitrogen when it is really melted.", "check_against_measurements": "None of these values has been checked against measurements.", "atoms_in_the_cell": {"Mg": 8, "N": 7, "O": 42, "Sc": 3, "Si": 20}, "shows_crystalline_order": false, "formation_energy_ev_per_atom": -2.691, "r2scan_gap_ev": 3.666, "hse06_gap_ev": 4.839, "relaxation": {"converged": true, "steps": 9, "energy_change_ev": -0.125, "largest_force_left_ev_per_angstrom": 0.03}, "structure_from_the_learned_potential": {"cubic_cell_side_angstrom": 10.105, "positions_angstrom": {"Mg": [[2.691, 4.139, 7.652], [7.769, 4.316, 4.761], [2.641, 3.215, 4.635], [5.052, 0.215, 1.549], [5.53, 3.247, 6.755], [5.834, 4.955, 9.399], [9.944, 2.978, 0.36], [8.036, 1.677, 2.19]], "N": [[4.233, 6.263, 3.647], [4.41, 2.824, 3.437], [1.601, 8.752, 5.046], [5.477, 0.62, 9.666], [1.318, 6.275, 3.213], [9.286, 7.929, 3.971], [4.547, 6.55, 8.711]], "O": [[1.593, 9.008, 2.681], [7.997, 2.265, 0.32], [4.923, 7.149, 5.995], [3.56, 4.624, 5.882], [9.159, 1.203, 4.058], [5.152, 4.488, 1.133], [3.919, 9.846, 3.95], [3.697, 8.91, 7.464], [8.955, 6.976, 8.887], [3.856, 2.244, 0.827], [9.283, 9.431, 6.208], [0.043, 1.749, 1.835], [6.079, 1.863, 5.42], [3.32, 6.567, 1.138], [0.648, 3.527, 3.758], [1.757, 1.293, 4.01], [6.851, 6.391, 0.2], [8.179, 7.02, 6.306], [0.056, 4.575, 1.312], [6.789, 3.536, 8.339], [4.132, 2.761, 8.228], [7.213, 3.108, 3.381], [5.228, 8.475, 2.011], [9.557, 5.015, 7.201], [8.691, 2.942, 6.021], [9.428, 2.774, 8.478], [6.047, 4.819, 5.54], [8.923, 5.39, 3.46], [8.857, 7.333, 1.451], [6.32, 0.863, 2.858], [1.257, 9.778, 7.655], [2.765, 4.327, 2.278], [7.637, 9.018, 9.906], [6.195, 8.689, 7.796], [7.049, 9.192, 5.047], [0.572, 7.327, 6.951], [2.859, 0.618, 9.309], [1.29, 3.197, 6.605], [6.857, 6.909, 3.285], [2.182, 5.318, 9.074], [7.551, 0.927, 8.036], [2.296, 8.057, 9.461]], "Sc": [[5.463, 6.566, 1.743], [5.367, 8.441, 4.026], [7.939, 1.038, 5.676]], "Si": [[6.639, 9.837, 8.881], [0.285, 4.891, 2.82], [8.416, 6.898, 2.945], [4.144, 3.457, 1.909], [5.908, 2.187, 3.78], [0.337, 1.905, 3.392], [4.857, 7.752, 7.562], [8.057, 7.448, 0.032], [3.037, 6.571, 9.553], [4.149, 1.617, 9.411], [2.901, 5.936, 2.623], [0.729, 8.862, 6.466], [9.874, 3.45, 7.01], [8.362, 8.329, 5.343], [2.559, 9.352, 8.537], [0.875, 7.896, 3.689], [2.334, 9.835, 3.931], [7.811, 2.388, 8.848], [9.33, 6.568, 7.394], [4.681, 5.652, 5.215]]}}, "structure_relaxed_by_dft": {"cubic_cell_side_angstrom": 10.105, "positions_angstrom": {"Mg": [[2.683, 4.171, 7.643], [7.756, 4.331, 4.714], [2.695, 3.277, 4.507], [5.024, 0.231, 1.562], [5.516, 3.254, 6.743], [5.828, 4.964, 9.403], [9.912, 2.957, 0.374], [8.029, 1.619, 2.179]], "N": [[4.239, 6.291, 3.643], [4.463, 2.825, 3.446], [1.6, 8.772, 5.037], [5.445, 0.608, 9.66], [1.321, 6.274, 3.205], [9.295, 7.928, 3.96], [4.514, 6.529, 8.707]], "O": [[1.598, 8.991, 2.662], [7.963, 2.269, 0.328], [4.913, 7.149, 6.002], [3.556, 4.619, 5.851], [9.195, 1.17, 4.139], [5.157, 4.496, 1.138], [3.906, 9.853, 3.886], [3.715, 8.924, 7.503], [8.966, 7.051, 8.881], [3.876, 2.233, 0.85], [9.293, 9.382, 6.23], [10.086, 1.748, 1.876], [6.128, 1.857, 5.417], [3.328, 6.552, 1.147], [0.628, 3.535, 3.768], [1.78, 1.311, 3.957], [6.851, 6.42, 0.195], [8.191, 6.995, 6.296], [0.135, 4.56, 1.28], [6.766, 3.523, 8.335], [4.114, 2.792, 8.241], [7.252, 3.073, 3.358], [5.248, 8.479, 1.995], [9.524, 5.014, 7.284], [8.67, 2.975, 6.022], [9.401, 2.746, 8.489], [6.042, 4.819, 5.507], [8.922, 5.384, 3.387], [8.863, 7.358, 1.432], [6.324, 0.822, 2.879], [1.267, 9.765, 7.662], [2.785, 4.315, 2.352], [7.608, 9.048, 9.931], [6.211, 8.646, 7.822], [7.065, 9.189, 5.058], [0.598, 7.297, 6.937], [2.824, 0.649, 9.315], [1.264, 3.205, 6.668], [6.868, 6.902, 3.279], [2.152, 5.297, 9.107], [7.521, 0.923, 8.024], [2.297, 8.05, 9.467]], "Sc": [[5.475, 6.57, 1.727], [5.378, 8.483, 3.966], [7.965, 1.038, 5.716]], "Si": [[6.611, 9.834, 8.878], [0.299, 4.886, 2.796], [8.422, 6.906, 2.919], [4.174, 3.461, 1.922], [5.953, 2.165, 3.777], [0.325, 1.907, 3.419], [4.85, 7.736, 7.572], [8.048, 7.481, 0.023], [3.012, 6.552, 9.562], [4.136, 1.637, 9.409], [2.911, 5.942, 2.626], [0.751, 8.843, 6.476], [9.845, 3.452, 7.037], [8.371, 8.311, 5.347], [2.562, 9.357, 8.559], [0.883, 7.891, 3.692], [2.326, 9.841, 3.899], [7.779, 2.379, 8.859], [9.337, 6.574, 7.406], [4.675, 5.663, 5.208]]}}, "run_times": ["a learned potential's quench at 7 K/ps in LAMMPS, 4 melts to a run, 4 runs (400 to 402 atoms): 4,708 to 4,793 s each on 4 vCPUs (AMD EPYC).", "a learned potential's quench of 6 small cells in LAMMPS (80 atoms): 289 s on 4 vCPUs (AMD EPYC).", "r²SCAN relaxation, 6 runs (80 atoms): 16 to 128 s each on 16 vCPUs (AMD EPYC).", "r²SCAN single point, 6 runs (80 atoms): 7 to 19 s each on 16 vCPUs (AMD EPYC).", "HSE06 single point, 6 runs (80 atoms): 12 to 20 s each on 16 vCPUs (AMD EPYC)."]}